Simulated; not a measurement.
{"formula": "Al2SiO", "space_group": "I-42d", "property": "surface energy and work function", "of": {"face": "(1 0 1)", "terminations": ["O, with Al at 0.55 Å beneath it as cut", "Al, with Si at 0.93 Å beneath it as cut"]}, "method": {"name": "r²SCAN on a slab", "program": "dft"}, "notes": ["The cut breaks 10.7 Al–O (1.96 Å) and 3.6 Al–Si (2.42 Å) bonds per nm², for the two new faces together.", "The slab's two sides differ, so its energy and stress are their means, and any pair of numbers is in the order of the terminations.", "The slab is bare and stoichiometric. A learned potential (PET-OMat) chose its cut and starting positions, from which r²SCAN relaxed it, with its middle held."], "caution": "Some of these results are doubtful; see the notes after them.", "structure": {"cell": {"a": 4.881, "c": 10.397}, "sites": [["Al", "8d", 0.3343, 0.25, 0.125], ["Si", "4a", 0, 0, 0], ["O", "4b", 0, 0, 0.5]], "relaxed_in": "r²SCAN", "starting_structure": "a guess, made by putting other elements into a known structure and scaling its cell", "slab": {"atoms": 24, "thickness_A": 13.3, "surface_cell": {"a": 4.88, "b": 6.24, "gamma": 113.0}}}, "values": {"mean_surface_energy_J_per_m2": null, "work_function_eV": null}, "ground_state": {"method": "r²SCAN", "program": "dft", "energy_above_hull_meV_per_atom": 430, "magnetic_order": "none"}, "notes_on_the_results": {"notes": ["More than 3.5 Å below the face, neighbouring atoms move 0.5 Å against each other as the slab relaxes, so it may no longer be a piece of this crystal. So its figures are unreliable, and none is given as a value.", "The remaining notes are on the crystal's structure and ground state.", "The crystal's relaxation moved far from the starting structure.", "The ground state's bands, in r²SCAN, touch or overlap only slightly, and that functional can close a real gap."], "on_the_method": {"known_error": "None applies, since it gives no value."}}, "run_times": {"this_property": ["The learned potential PET-OMat, first guess at the structure, which DFT may not use (8 atoms): 7 s on 4 vCPUs (AMD EPYC).", "The learned potential PET-OMat, screening and relaxations of candidate slabs, 3 runs (at most 112 atoms): from 1.8 min (1 face) to 11 min (13 faces) on 16 vCPUs, summing to 15 min.", "r²SCAN relaxation in a fixed cell, 5 runs (cell with vacuum): from 30 s (24 atoms, 64 k-points, 7 steps) to 98 s (48 atoms, 32 k-points, 10 steps) on 16 vCPUs, summing to 4.2 min.", "r²SCAN single point, 6 runs: from 13 s (24 atoms, 81 k-points, cell with vacuum) to 57 s (16 atoms, 900 k-points) on 16 vCPUs, summing to 3.5 min.", "r²SCAN single point, 3 runs (8 atoms): from 52 s (1,539 k-points) to 88 s (1,620 k-points) on 4 vCPUs (Intel Xeon), summing to 3.4 min.", "r²SCAN single point with band energies (24 atoms, 81 k-points, bands at 20 k-points, cell with vacuum): 16 s on 16 vCPUs (AMD EPYC).", "Together these used 6.2 vCPU-hours.", "These runs were for 5 cuts of its faces together."]}}